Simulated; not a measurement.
{"property": "local vibrational modes of a defect", "host": "α-Al₂O₃", "formula": "Al2O3", "defect": "La on a site of Al paired with an interstitial H", "symbol": "La_Al–H_i", "charge": "-1", "space_group_of_the_host": "R-3c", "series": ["Local modes of an interstitial H paired with another defect, in α-Al₂O₃", "Local modes of La_Al–H_i in α-Al₂O₃, by charge", "Local modes of La_Al–H_i(-1) across hosts"], "method": "Every value is calculated by DFT, and not measured, in the plane-wave PAW program VASP 6.6.1, and is in the meta-GGA r²SCAN unless it's under another method's name. The cell has 190 sites, on the lattice of r²SCAN in our DFT code, with one mean-value k-point, a cutoff of 500 eV and the PAW files Al, H_GW, La_GW and O_GW_new. Its charge has a uniform background, and its forces no correction for that. Each run began with a rough one in PBEsol, from neutral atoms, whose mismatch in charge can set off a BRMIX warning there. The form and spin that it starts from were the lowest at this charge in HSE06, in a search of many sites, shapes and spins in our DFT code, on an earlier build, in which this charge is stable for some Fermi levels. That leaves out states whose carrier spreads into the host's bands. Such a search misses a lower form in about 4% of cases. r²SCAN relaxed that start, and moved the light atom (H#1) by ±0.02 Å along three axes. The other force constants began as the perfect supercell's in r²SCAN, with guessed springs for new bonds. Those that a local mode needs were then calculated, by further moves along it, until at least 95% of it lay along calculated moves. That analysis is by our own code. To compare methods, r²SCAN, the screened hybrid HSE06 and the GGAs PBEsol and RPBE were each set to relax the defect in a cell of 80 sites with one k-point, and to move it there along the highest of those modes, up to three (only the highest of a degenerate set), allowing for a small change in their shape. All keep that one lattice. Each method's own would change its values. There is no dispersion term, spin–orbit coupling, temperature or zero-point expansion of the lattice.", "lab_check": "For modes of H, r²SCAN passed a check against 43 measured lines, mostly stretches, in Si, Ge, III–V and II–VI compounds and oxides. Taking the anharmonic fundamental where one is given, it was 3.3% off on average and 12% at worst, and its changes between defects in one host were 15% off, with the right sign in all 61 that were over 3%. Ten of those stretches have only a harmonic value, which was 5% too high on average. With the same anharmonic shifts, HSE06 was about 4% off (mostly too high), PBEsol 6% (mostly too low) and RPBE 3%. Over both H and heavier atoms, 45 isotope shifts were 4.6% off. Most of the measured lines were read in abstracts, reviews and tables, and no mode in a gap of the host's bands was among them.", "known_error": "Most defects' modes in such crystals differ by under 3% between this cell and a smaller one. But among those for which the smaller was given up, as here, they differed by up to 15%, and no cell larger than this one was tried. Harder PAW files at 950 eV changed 115 defects' modes by 0.5% on average and 7% at most. Moving every atom changed three defects' by at most 0.2%. A mode near a band's edge can count as local in one cell and not in another, and one can be missed if it's weakly localised, above all in a gap, or if it lies mostly on a displaced neighbour. Under 1,000 cm⁻¹ HSE06's values, which come from its forces, are now and then rough. ", "definitions": "A local mode here lies outside the perfect crystal's phonon bands (over 1% above their top, or in a gap and 2.5% clear of them), and has at least 30% of its kinetic energy on the light atoms and their neighbours. The defect's other atoms may have modes of their own, which are given apart, and only where they were calculated and lie over 2% above the bands. The point group is that of the atoms within about 3 Å of the defect, to 0.05 Å. Modes that it makes degenerate are given as one, at their mean, since the cell's shape and its k-points can split them, and can lower the point group too. Wavenumbers are harmonic unless they're called anharmonic, and are for each element's commonest isotope. Whether a mode shows in infrared absorption or Raman scattering isn't calculated. A light atom's force constants and own wavenumbers are with every other atom held, along its three principal axes, and aren't lines of a spectrum. Its quartiles are those of the wavenumbers among which its kinetic energy along that axis is shared once all atoms move. Inside the host's bands these are rough, since they rest mostly on the perfect crystal's force constants, and are no sharp lines. A small v is a vacancy.", "notes": ["A smaller cell, of 80 sites, was tried first and given up. A light atom's bond came out 1.7% off the search's."], "structure_in_r²SCAN": {"shape": "One La lies 0.46 Å from a 6-fold site of Al, with 8 O at 2.15 to 2.98 Å and 1 H at 2.49 Å. One H lies between the sites, with 2 Al at 1.70 to 1.73 Å and 1 O at 2.01 Å. Those two atoms are 2.49 Å apart.", "point_group": "C1", "atoms_Å": {"H#1": "0.000 0.000 0.000", "Al#2": "0.187 0.061 -1.685", "Al#3": "0.329 0.159 1.694", "O#4": "-0.008 -1.587 1.230", "O#5": "-0.764 1.615 1.103", "O#6": "-1.626 0.165 -1.320", "La#7": "-2.058 -1.234 0.670"}, "largest_force_left_eV/Å": 0.006}, "electrons_in_r²SCAN": {"net_spin_μB": 0, "least_gap_within_one_spin_at_the_k_point_eV": 4.62, "energies_of_other_net_spins_above_it_unrelaxed_with_80_sites_and_one_k_point_eV": {"2 μB": 5.2}}, "top_of_the_host's_phonon_bands_in_r²SCAN": "877 cm⁻¹, from the force constants of a perfect cell of 190 sites. Those lack the long-range field of the longest longitudinal optical waves, which may lie higher, or in a gap. Without that field a gap among the optical bands can also close, and a mode in it then isn't listed.", "local_modes": [{"r²SCAN_wavenumber_cm⁻¹": 1970, "degeneracy": 1, "lies": "125% above the host's phonon bands", "shares_of_its_kinetic_energy": {"H#1": 0.97}, "moves_for_a_longest_of_1": {"H#1": "0.12 -0.16 0.98"}, "changes_of_bonds_with_those_moves": {"H#1–Al#2": 0.97, "H#1–Al#3": -0.97, "H#1–O#4": -0.75, "H#1–O#5": -0.36, "H#1–O#6": 0.74, "H#1–La#7": -0.25}, "direction_of_H#1's_move": "12° from the c axis", "isotopes_in_r²SCAN": [{"change": "D in place of H at H#1", "wavenumber_cm⁻¹": 1414, "shift_cm⁻¹": -555.6, "ratio_of_H's_to_D's": 1.393}], "by_method_with_80_sites_and_one_k_point_cm⁻¹": {"r²SCAN": 2032, "HSE06": 2021, "PBEsol": 1949, "RPBE": 1997}, "methods'_range_as_%_of_their_mean": 4.1}, {"r²SCAN_wavenumber_cm⁻¹": 1459, "degeneracy": 1, "lies": "66% above the host's phonon bands", "shares_of_its_kinetic_energy": {"H#1": 0.95, "O#5": 0.02}, "moves_for_a_longest_of_1": {"H#1": "0.43 -0.88 -0.20"}, "changes_of_bonds_with_those_moves": {"H#1–Al#2": -0.21, "H#1–Al#3": 0.19, "H#1–O#4": -0.6, "H#1–O#5": 0.97, "H#1–O#6": 0.29}, "direction_of_H#1's_move": "79° from the c axis", "isotopes_in_r²SCAN": [{"change": "D in place of H at H#1", "wavenumber_cm⁻¹": 1061, "shift_cm⁻¹": -397.6, "ratio_of_H's_to_D's": 1.375}], "by_method_with_80_sites_and_one_k_point_cm⁻¹": {"r²SCAN": 1462, "HSE06": 1426, "PBEsol": 1375, "RPBE": 1414}, "methods'_range_as_%_of_their_mean": 6.1}, {"r²SCAN_wavenumber_cm⁻¹": 1231, "degeneracy": 1, "lies": "40% above the host's phonon bands", "shares_of_its_kinetic_energy": {"H#1": 0.89, "O#4": 0.04, "O#6": 0.02}, "moves_for_a_longest_of_1": {"H#1": "0.90 0.43 -0.02", "O#4": "0.02 -0.03 0.03"}, "changes_of_bonds_with_those_moves": {"H#1–Al#2": -0.14, "H#1–Al#3": -0.19, "H#1–O#4": 0.4, "H#1–O#6": 0.69, "H#1–La#7": 0.97}, "direction_of_H#1's_move": "89° from the c axis", "isotopes_in_r²SCAN": [{"change": "D in place of H at H#1", "no_value": "It then mixes with other modes, or no longer counts as local."}], "by_method_with_80_sites_and_one_k_point_cm⁻¹": {"r²SCAN": 1232, "HSE06": 1209, "PBEsol": 1159, "RPBE": 1185}, "methods'_range_as_%_of_their_mean": 6.1}], "light_atoms_in_r²SCAN": [{"atom": "H#1", "neighbours_Å": {"Al#2": 1.696, "Al#3": 1.732, "O#4": 2.008, "O#5": 2.099, "O#6": 2.1, "La#7": 2.491}, "principal_axes": [{"axis": "0.12 -0.17 0.98", "force_constant_eV/Å²": 14.0, "own_wavenumber_cm⁻¹": 1945, "quartiles_cm⁻¹": [1970, 1970, 1970]}, {"axis": "-0.45 0.87 0.21", "force_constant_eV/Å²": 7.56, "own_wavenumber_cm⁻¹": 1428, "quartiles_cm⁻¹": [1460, 1460, 1460]}, {"axis": "0.89 0.46 -0.03", "force_constant_eV/Å²": 5.13, "own_wavenumber_cm⁻¹": 1176, "quartiles_cm⁻¹": [1230, 1230, 1230]}], "harmonic_zero_point_energy_saved_by_D_meV": 81}], "bonds_by_method_with_80_sites_and_one_k_point_Å": {"mean from H#1 to Al#2 and Al#3": {"r²SCAN": 1.703, "HSE06": 1.707, "PBEsol": 1.728, "RPBE": 1.711}}, "host_crystal": {"primitive_cell_Å": ["-4.7596 0.0000 0.0000", "2.3798 -4.1219 0.0000", "-2.3798 1.3740 4.3321"], "supercell_matrices": {"190 sites": [[-2, -3, -1], [0, 2, -1], [3, 0, -1]], "80 sites": [[-2, -2, 0], [-2, 0, 0], [0, 0, -2]]}}, "run_times": ["r²SCAN relaxation, force constants and local modes, in VASP, in the small cell (81 atoms): 932 s on 16 vCPUs (AMD EPYC).", "r²SCAN relaxation, force constants and local modes, in VASP, in the main cell (191 atoms): 6,729 s on 16 vCPUs (AMD EPYC).", "r²SCAN relaxation and displacements, in VASP, in the small cell (81 atoms): 1,485 s on 16 vCPUs (AMD EPYC).", "HSE06 relaxation and displacements, in VASP, in the small cell (81 atoms): 2,558 s on 16 vCPUs (AMD EPYC).", "PBEsol relaxation and displacements, in VASP, in the small cell (81 atoms): 479 s on 16 vCPUs (AMD EPYC).", "RPBE relaxation and displacements, in VASP, in the small cell (81 atoms): 388 s on 16 vCPUs (AMD EPYC).", "r²SCAN single point at another spin, in VASP, in the small cell (81 atoms): 161 s on 16 vCPUs (AMD EPYC)."]}